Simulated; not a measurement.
{"material": "Fm-3m TiC(100) on P6₃mc CdS(10-10)", "family": "metals on semiconductors and insulators", "design": {"substrate": "CdS", "film": "TiC", "fit": 1}, "method": "One abrupt interface between two stoichiometric slabs in vacuum, at 0 K, with the film strained to the substrate. Indices are on the axes of each space group's standard setting. Each crystal was relaxed beforehand in r²SCAN+rVV10 in VASP. The learned potential PET-MAD ranked its faces and endings, and with D3 chose the arrangement, and but for magnetic metals and some other magnets set the film's thinning and inner displacements and each slab's far face, which DFT holds as they are. r²SCAN+rVV10 in our DFT code (PAW, 480 eV, dipole correction) relaxed up to 6 Å on each side of the interface, and the same atoms of each slab alone, for up to three pairs of endings. The values are those of the pair with the highest work of separation less the cost of its two cuts, which is the potential's less what the bare slabs gain in DFT. Band edges are those of the unstrained bulk crystals in HSE06, plus any spin–orbit shift from r²SCAN in VASP, lined up by the atoms' potentials in each slab's middle, and followed to the interface along any field there.", "check_against_measurements": {"summary": "The barriers were compared with published measurements on 249 pairs, whatever face was measured and with a pair's two barriers related by its measured gap, and were 0.45 eV off for electrons and 0.53 for holes (root mean square), with the largest misses on wide gaps. Their differences between two substrates under one metal beat predicting none, though for electrons only narrowly without the gaps of over 5 eV, but those between two metals on one substrate didn't: they were 0.44 eV off against 0.38, though 70% of those measured at 0.2 eV or more had the right sign. The works were compared with those of 62 pairs, mostly from liquid drops on ceramics or glass and then raised by 28% (the median by which the solid metals' calculated surface energies exceed their liquids' measured surface tensions), and were 0.76 J/m² too high on average, most of all on nitrides, SiC and diamond, and their differences were worse than predicting none (1.04 against 0.54 J/m²). The dipole is unchecked. Where two metals' barriers were calculated to differ by 0.65 eV or more, the measured difference was typically a third of that, so a ranking of metals is the calculation's, and may not hold in real contacts. The 25 electron barriers that were calculated at 0.6 eV or less, with 1.5 eV or more for holes, were 0.5 eV too low on average. About a fifth of the library was added after this comparison: most of its magnets, ordered alloys and semimetals, every crystal of over 24 atoms, and those with Pr, Nd or a noble gas. Eleven electron barriers with those metals, seven of them Cr's, were then 0.77 eV off, or 0.43 without Cr on BN, which was 2.2 eV too low. Three more were stopped unfinished.", "properties": {"electron barrier": {"bar": "missed, with an error in a change of substrate of 0.63 eV, against a bar of 0.40 and 1.31 for predicting no change", "least_change_taken_as_resolved": "0.65 eV"}, "hole barrier": {"bar": "missed, with an error in a change of substrate of 0.80 eV, against a bar of 0.40 and 1.71 for predicting no change", "least_change_taken_as_resolved": "0.8 eV"}}, "failed": {"a barrier's change between two metals on one substrate": "an error of 0.44 eV, against a bar of 0.40 and 0.38 for predicting no change", "work of separation": "an error in a change of 1.04 J/m², against a bar of 0.45 and 0.54 for predicting no change"}}, "warnings": ["Nothing tests how far the two crystals would react in time, or whether this interface could be grown. Other faces, endings or oxygen contents can give very different values."], "caution": "Some of these results are doubtful; see the notes after them.", "substrate": {"formula": "CdS", "space_group": "P6_3mc", "lattice_lengths_A": [4.149, 4.149, 6.761], "face": "(10-10)", "cells_in_the_ending": 1, "outer_planes_before_relaxing": "CdS, CdS at 1.2 Å", "on_the_relaxed_bare_face": "each element's outermost atom lies at a depth of 0.0 Å for S and 0.8 Å for Cd", "hse06_gap_eV": 2.19, "r2scan_rvv10_gap_without_spin_orbit_coupling_eV": 1.59, "spin_orbit_coupling_included": true, "bare_ionisation_energy_eV": 6.74, "bare_electron_affinity_eV": 4.54}, "film": {"formula": "TiC", "space_group": "Fm-3m", "lattice_lengths_A": [4.326, 4.326, 4.326], "face": "(100)", "cells_in_the_ending": 1, "outer_planes_before_relaxing": "TiC, TiC at 2.2 Å", "on_the_relaxed_bare_face": "each element's outermost atom lies at a depth of 0.0 Å for C and 0.1 Å for Ti", "note": "The lattice lengths are the unstrained crystal's, and the bare levels the strained film's.", "bare_work_function_eV": 4.56}, "fit": "6 cells of TiC(100) on 2 of CdS(10-10), with [001] along [1-210], in 56.1 Å² and 120 atoms; the film is strained by +4.2% and −4.1% in the plane and +0.3% along its normal", "values": {"electron_barrier_eV": 0.94, "hole_barrier_eV": 1.25, "work_of_separation_J_per_m2": 0.72, "shortest_distance_across_A": 2.42, "interface_dipole_eV": -0.92}, "standard_errors": {}, "definitions": {"electron_barrier_eV": "The substrate's conduction edge less the Fermi level.", "hole_barrier_eV": "The Fermi level less the substrate's valence edge.", "work_of_separation_J_per_m2": "The energy to part the interface into two relaxed slabs, with the film still strained.", "shortest_distance_across_A": "The shortest distance between an atom of the substrate and one of the film.", "interface_dipole_eV": "How far joining raises the film's levels against the substrate's, from where a common vacuum level puts them."}, "search": ["the learned potential PET-MAD, with D3's dispersion, relaxed 32 placings, and has a work of separation of 0.83 J/m² for this one", "CdS ends, before relaxing and in one cell of its face, in CdS, CdS at 1.2 Å", "TiC ends, before relaxing and in one cell of its face, in TiC, TiC at 2.2 Å"], "other_endings": [], "bonding": "shortest distance across 2.42 Å (C–Cd, the film's atom first); contacts within 1.17 times their covalent radii and 0.7 Å of both atoms' shortest: C–Cd 3.6 per nm² at 2.42 Å, Ti–S 3.6 per nm² at 2.64 Å, Ti–Cd 3.6 per nm² at 3.03 Å", "structure": {"cell_A": [[4.149, 0.0, 0.0], [0.0, 13.522, 0.0], [0.0, 0.0, 46.08]], "symbols": "Cd S Cd S Cd S Cd S Cd S Cd S Cd S Cd S Cd S Cd S Cd S Cd S Cd S Cd S Cd S Cd S Cd S Cd S Cd S Cd S Cd S Cd S Cd S Cd S Ti C Ti C Ti C Ti C Ti C Ti C Ti C Ti C Ti C Ti C Ti C Ti C Ti C Ti C Ti C Ti C Ti C Ti C Ti C Ti C Ti C Ti C Ti C Ti C Ti C Ti C Ti C Ti C Ti C Ti C Ti C Ti C Ti C Ti C Ti C Ti C", "substrate_atoms": 48, "positions_from_the_learned_potential_A": [[2.08, 13.07, 7.52], [2.07, 4.02, 6.77], [0.0, 3.36, 8.01], [0.0, 0.77, 8.15], [0.0, 13.47, 10.57], [0.0, 4.18, 10.47], [2.07, 3.38, 11.7], [2.07, 0.84, 11.7], [2.07, 0.0, 14.09], [2.07, 4.22, 14.09], [0.0, 3.38, 15.29], [0.0, 0.84, 15.29], [4.15, 0.0, 17.69], [4.15, 4.22, 17.69], [2.07, 3.38, 18.88], [2.07, 0.84, 18.88], [2.07, 0.0, 21.28], [2.07, 4.22, 21.28], [4.15, 3.4, 22.49], [4.11, 0.86, 22.44], [3.75, 0.07, 24.83], [3.77, 4.36, 24.83], [1.61, 3.49, 26.05], [1.65, 0.96, 25.9], [2.08, 6.3, 7.52], [2.07, 10.78, 6.77], [0.0, 10.13, 8.01], [0.0, 7.54, 8.15], [0.0, 6.71, 10.57], [0.0, 10.94, 10.47], [2.07, 10.14, 11.7], [2.07, 7.6, 11.7], [2.07, 6.76, 14.09], [2.07, 10.98, 14.09], [0.0, 10.14, 15.29], [0.0, 7.6, 15.29], [4.15, 6.76, 17.69], [4.15, 10.98, 17.69], [2.07, 10.14, 18.88], [2.07, 7.6, 18.88], [2.07, 6.76, 21.28], [2.07, 10.98, 21.28], [0.0, 10.16, 22.49], [0.03, 7.62, 22.44], [0.4, 6.83, 24.83], [0.38, 11.12, 24.84], [2.54, 10.25, 26.05], [2.5, 7.72, 25.9], [1.04, 12.36, 39.21], [3.12, 12.37, 39.31], [3.12, 12.37, 37.12], [1.04, 12.36, 37.14], [1.04, 12.37, 34.97], [3.12, 12.37, 34.98], [3.12, 12.37, 32.81], [1.04, 12.37, 32.81], [1.04, 12.39, 30.66], [3.11, 12.36, 30.64], [3.12, 12.37, 28.58], [1.04, 12.36, 28.49], [1.04, 3.35, 39.21], [3.12, 3.35, 39.31], [3.12, 3.35, 37.12], [1.04, 3.35, 37.14], [1.04, 3.35, 34.97], [3.12, 3.35, 34.98], [3.13, 3.35, 32.82], [1.05, 3.35, 32.8], [1.07, 3.33, 30.67], [3.14, 3.35, 30.64], [3.17, 3.36, 28.6], [1.09, 3.38, 28.4], [3.12, 1.1, 39.21], [1.04, 1.1, 39.31], [1.04, 1.1, 37.12], [3.12, 1.09, 37.14], [3.12, 1.1, 34.97], [1.04, 1.1, 34.98], [1.05, 1.1, 32.81], [3.13, 1.1, 32.81], [3.14, 1.1, 30.64], [1.07, 1.1, 30.63], [1.08, 1.06, 28.43], [3.19, 1.1, 28.52], [1.04, 7.86, 39.21], [3.12, 7.86, 39.31], [3.12, 7.86, 37.12], [1.04, 7.86, 37.14], [1.04, 7.86, 34.97], [3.12, 7.86, 34.98], [3.11, 7.86, 32.81], [1.03, 7.86, 32.81], [1.02, 7.86, 30.64], [3.09, 7.86, 30.63], [3.07, 7.82, 28.43], [0.96, 7.86, 28.52], [3.12, 5.6, 39.21], [1.04, 5.6, 39.31], [1.04, 5.61, 37.12], [3.12, 5.6, 37.14], [3.12, 5.6, 34.97], [1.04, 5.6, 34.98], [1.04, 5.61, 32.81], [3.11, 5.61, 32.81], [3.11, 5.62, 30.66], [1.04, 5.6, 30.64], [1.04, 5.61, 28.58], [3.12, 5.59, 28.49], [3.12, 10.11, 39.21], [1.04, 10.11, 39.31], [1.04, 10.11, 37.12], [3.12, 10.11, 37.14], [3.12, 10.11, 34.97], [1.04, 10.11, 34.98], [1.03, 10.11, 32.81], [3.11, 10.11, 32.8], [3.08, 10.09, 30.67], [1.01, 10.11, 30.64], [0.99, 10.13, 28.6], [3.06, 10.14, 28.4]], "relaxed_positions_A": [[2.08, 13.07, 7.52], [2.07, 4.02, 6.77], [0.0, 3.36, 8.01], [0.0, 0.77, 8.15], [0.0, 13.47, 10.57], [0.0, 4.18, 10.47], [2.07, 3.38, 11.7], [2.07, 0.84, 11.7], [2.07, 0.0, 14.09], [2.07, 4.22, 14.09], [0.0, 3.38, 15.29], [0.0, 0.84, 15.29], [4.15, 0.0, 17.69], [4.15, 4.22, 17.69], [2.07, 3.38, 18.88], [2.07, 0.84, 18.88], [2.07, 0.0, 21.28], [2.07, 4.22, 21.28], [4.15, 3.39, 22.49], [4.13, 0.85, 22.44], [3.82, 0.02, 24.81], [3.73, 4.29, 24.85], [1.58, 3.39, 26.03], [1.72, 0.86, 25.92], [2.08, 6.3, 7.52], [2.07, 10.78, 6.77], [0.0, 10.13, 8.01], [0.0, 7.54, 8.15], [0.0, 6.71, 10.57], [0.0, 10.94, 10.47], [2.07, 10.14, 11.7], [2.07, 7.6, 11.7], [2.07, 6.76, 14.09], [2.07, 10.98, 14.09], [0.0, 10.14, 15.29], [0.0, 7.6, 15.29], [4.15, 6.76, 17.69], [4.15, 10.98, 17.69], [2.07, 10.14, 18.88], [2.07, 7.6, 18.88], [2.07, 6.76, 21.28], [2.07, 10.98, 21.28], [0.0, 10.15, 22.49], [0.02, 7.61, 22.44], [0.34, 6.78, 24.81], [0.42, 11.05, 24.85], [2.57, 10.15, 26.03], [2.43, 7.63, 25.92], [1.04, 12.38, 39.24], [3.12, 12.39, 39.34], [3.11, 12.39, 37.14], [1.04, 12.38, 37.16], [1.04, 12.39, 35.0], [3.11, 12.39, 35.01], [3.11, 12.39, 32.84], [1.04, 12.39, 32.83], [1.04, 12.4, 30.69], [3.11, 12.38, 30.66], [3.11, 12.38, 28.59], [1.03, 12.38, 28.52], [1.04, 3.37, 39.24], [3.12, 3.37, 39.34], [3.11, 3.37, 37.14], [1.04, 3.37, 37.16], [1.04, 3.37, 35.0], [3.11, 3.37, 35.01], [3.12, 3.37, 32.85], [1.05, 3.37, 32.82], [1.06, 3.36, 30.71], [3.14, 3.37, 30.65], [3.17, 3.39, 28.61], [1.1, 3.4, 28.4], [3.12, 1.12, 39.24], [1.04, 1.12, 39.34], [1.04, 1.12, 37.14], [3.11, 1.12, 37.16], [3.11, 1.12, 35.0], [1.04, 1.12, 35.01], [1.04, 1.11, 32.83], [3.12, 1.12, 32.83], [3.13, 1.12, 30.68], [1.06, 1.12, 30.66], [1.09, 1.09, 28.48], [3.19, 1.13, 28.54], [1.04, 7.88, 39.24], [3.12, 7.88, 39.34], [3.11, 7.88, 37.14], [1.04, 7.88, 37.16], [1.04, 7.88, 35.0], [3.11, 7.88, 35.01], [3.11, 7.88, 32.83], [1.03, 7.88, 32.83], [1.02, 7.88, 30.68], [3.09, 7.88, 30.66], [3.06, 7.85, 28.48], [0.96, 7.9, 28.54], [3.12, 5.62, 39.24], [1.04, 5.63, 39.34], [1.04, 5.63, 37.14], [3.11, 5.62, 37.16], [3.11, 5.63, 35.0], [1.04, 5.63, 35.01], [1.04, 5.63, 32.84], [3.12, 5.63, 32.83], [3.12, 5.64, 30.69], [1.04, 5.62, 30.66], [1.04, 5.62, 28.59], [3.12, 5.62, 28.52], [3.12, 10.13, 39.24], [1.04, 10.13, 39.34], [1.04, 10.14, 37.14], [3.11, 10.13, 37.16], [3.11, 10.13, 35.0], [1.04, 10.13, 35.01], [1.03, 10.13, 32.85], [3.1, 10.13, 32.82], [3.09, 10.12, 30.71], [1.02, 10.13, 30.65], [0.99, 10.15, 28.61], [3.06, 10.16, 28.4]], "largest_force_eV_per_A": 0.025}, "notes_on_the_results": {"known_limit": "Against measurements of liquid metals on crystals with a gap, this method's works of separation did worse than predicting no change. They are those of ideal, clean faces, and can be many times the measured ones, above all on diamond, SiC and nitrides. "}, "run_times": ["structure search with the learned potential PET-MAD and D3 (120 atoms): 135 s on 16 vCPUs (AMD EPYC).", "r²SCAN+rVV10 potentials and edges of a bulk crystal in our DFT code (4 atoms): 5 s on 16 vCPUs (Intel Xeon).", "HSE06 band edges of a bulk crystal in our DFT code (4 atoms): 23 s on 16 vCPUs (Intel Xeon).", "r²SCAN+rVV10 relaxation of a slab in our DFT code, 3 runs (48 to 120 atoms): 39 to 389 s each on 16 vCPUs (AMD EPYC).", "r²SCAN+rVV10 single point of a slab in our DFT code, 3 runs (48 to 120 atoms): 69 to 844 s each on 16 vCPUs (AMD EPYC, Intel Xeon)."]}